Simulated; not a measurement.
{"formula": "Zr6AsS2", "space_group": "Pnnm", "property": "orbital make-up of the electronic states", "method": {"name": "r²SCAN, with Löwdin's projections of the states", "program": "our DFT code", "known_error": "In our tests on 61 crystals, our DFT code and VASP agreed within 0.05 eV on a centre and 1 point on a share nine times in ten, but another choice of orbitals often changes a share by 10 to 60% of itself, and typically moves a centre by 0.1 eV, or by 0.3 for an early metal's d and 0.7 for a metal's p."}, "notes": ["Our DFT code projects the states on free atoms' orbitals, made orthogonal by Löwdin's method, and our own script averages over energy, so counts and shares are approximate.", "A shell's centre is the mean energy of the middle 80% of its filled states, over all its element's atoms, and its marks are the means around their 10% and 90% points. Its count includes its share of the bonds, so a formally empty shell has one too.", "Energies are from the Fermi level, and states are counted down to −17 eV. A shell may have gaps between its marks, so its centre is a mean and needn't be a level. Weight in a distant band can pull a mark far out, and the centre too.", "Densities of states are of both spins, and are converged to about 5%, except beside narrow peaks and in dips. Those at the Fermi level are averaged over about 0.1 eV, so beside a steep edge they take in its tail.", "The rest of the states lies in shells that aren't named, such as most elements' outer s, or in no orbital, as between the atoms. Most metals' empty p shells aren't projected on, so their neighbours' counts and shares take in part of that weight."], "structure": {"cell": {"a": 12.5, "b": 15.264, "c": 3.627}, "sites": [["Zr", "4g", 0.0288, 0.1107, 0], ["Zr", "4g", 0.0842, 0.5798, 0], ["Zr", "4g", 0.3095, 0.7117, 0], ["Zr", "4g", 0.3458, 0.4764, 0], ["Zr", "4g", 0.3776, 0.9183, 0], ["Zr", "4g", 0.4152, 0.2474, 0], ["As", "4g", 0.2548, 0.0878, 0], ["S", "4g", 0.0659, 0.2914, 0], ["S", "4g", 0.1839, 0.8495, 0]], "relaxed_in": "r²SCAN", "starting_structure": "a guess, made by putting other elements into another crystal's structure, and relaxing or resizing it with learned potentials"}, "values": {"filled_shells": {"Zr 4d": {"electrons_per_atom": 3.2, "centre_eV": -1.96, "lower_mark_eV": -6.5, "upper_mark_eV": -0.3}, "As 4s": {"electrons_per_atom": 1.5, "centre_eV": -11.97, "lower_mark_eV": -12.2, "upper_mark_eV": -10.7}, "As 4p": {"electrons_per_atom": 3.7, "centre_eV": -4.1, "lower_mark_eV": -5.3, "upper_mark_eV": -2.5}, "S 3p": {"electrons_per_atom": 4.5, "centre_eV": -5.79, "lower_mark_eV": -6.7, "upper_mark_eV": -4.1}}, "states_at_the_fermi_level_per_eV_per_atom": 0.65, "mean_states_per_eV_per_atom_in_ranges_from_the_fermi_level": {"−1.5 to 0 eV": 0.86, "−0.3 to 0 eV": 0.63, "0 to 0.3 eV": 0.58, "0 to 1.5 eV": 0.54}, "shares_at_the_fermi_level_percent": {"Zr 4d": 88, "S 3p": 3, "As 4p": 1, "the rest": 8}, "states_at_the_fermi_level_per_eV_per_atom_of_its_element": {"Zr 4d": 0.87, "As 4s": 0.008, "As 4p": 0.052, "S 3p": 0.08}}, "ground_state": {"method": "r²SCAN", "program": "our DFT code", "energy_above_hull_meV_per_atom": 0, "magnetic_order": "none"}, "notes_on_the_results": {"notes": ["Within 1.5 eV of the Fermi level the density of states, per eV and atom and averaged over about 0.1 eV, is highest (1.14) at −1.15 eV. It stays above half of that from −2.08 to +0.18 eV, which reaches beyond those 1.5 eV. Within 1.5 eV of the Fermi level it is lowest (0.43) at +0.55 eV."]}, "run_times": {"this_property": ["Our DFT code, r²SCAN single point with density of states (36 atoms, 90 k-points, 540-point k-mesh for the density of states): 4.7 min on 16 vCPUs (Intel Xeon)."]}}